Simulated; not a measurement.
{"formula": "CrP4", "space_group": "Cc", "property": "plasma frequency and Fermi velocity", "method": {"name": "r²SCAN", "program": "The DFT code and BoltzTraP2 26.3.1", "known_error": "In our tests on 28 metals, its plasma frequencies missed the measured ones by 13% in the median and were mostly too high, most of all in the magnets Fe and FeSn, at 1.7 and 2.6 times the measured."}, "notes": ["BoltzTraP2 interpolated the bands from 1002 irreducible k-points. The sums over the Fermi surface are at 300 K, without spin–orbit coupling. The plasma frequency is Drude's, unscreened. All electrons are taken to have one mean free path λ, which isn't calculated. Correlations that make electrons heavier are left out.", "These are the figures of the magnetic order that is given, and can change much with that order.", "The remaining notes are on the crystal's structure and ground state.", "r²SCAN can give a metal moments that are too large, or that the real one lacks, and can choose the wrong order."], "structure": {"cell": {"a": 5.193, "b": 10.81, "c": 11.2, "beta": 93.15}, "sites": [["Cr", "4a", 0, 0.1013, 0], ["Cr", "4a", 0.2371, 0.2396, 0.2361], ["P", "4a", 0.0404, 0.1019, 0.7888], ["P", "4a", 0.0474, 0.4092, 0.7686], ["P", "4a", 0.1888, 0.4444, 0.9603], ["P", "4a", 0.1911, 0.2436, 0.4502], ["P", "4a", 0.3048, 0.0595, 0.5301], ["P", "4a", 0.312, 0.2568, 0.0301], ["P", "4a", 0.4307, 0.1084, 0.7186], ["P", "4a", 0.4394, 0.4189, 0.7069]], "relaxed_in": "r²SCAN", "starting_structure": "a guess, made by putting other elements into another crystal's structure, and relaxing or resizing it with learned potentials"}, "values": {"plasma_frequency_eV": 1.82, "rms_fermi_velocity_1e5_m_per_s": 2.72, "resistivity_times_mean_free_path_1e-16_ohm_m2": 47.4, "lowest_plasma_frequency_eV": 0.74, "highest_plasma_frequency_eV": 2.4, "resistivity_times_mean_free_path_along_best_axis_1e-16_ohm_m2": 29.2, "resistivity_times_mean_free_path_along_worst_axis_1e-16_ohm_m2": 138}, "ground_state": {"method": "r²SCAN", "program": "dft", "energy_above_hull_meV_per_atom": 0, "magnetic_order": "antiferromagnetic"}, "notes_on_the_results": {"notes": ["The plasma frequency is 2.40 eV along b, 1.90 along a and 0.74 normal to the ab plane, with a root mean square of 1.82. On their own k-mesh, these sums have 0.27 states per eV and atom at the Fermi level.", "The resistivity times λ is 29.2 × 10⁻¹⁶ Ω m² along b, 45.9 normal to the bc plane and 138 along c, with a harmonic mean of 47.4."]}, "run_times": {"this_property": ["r²SCAN single point with band energies, 6 runs (20 atoms, 320 k-points, spin-polarised): from 84 s (bands at 151 k-points) to 2.9 min (bands at 501 k-points) on 16 vCPUs (AMD EPYC), summing to 14 min.", "BoltzTraP2, band interpolation and Boltzmann transport, 3 runs (20 atoms, 8 bands): from 3 s (151 irreducible k-points) to 5 s (1,002 irreducible k-points) on 4 vCPUs (AMD EPYC), summing to 11 s.", "Together these used 3.8 vCPU-hours."]}}